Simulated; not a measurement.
{"formula": "Y2SiO4S", "space_group": "Pbcm", "property": "lattice thermal conductivity", "of": {"temperature_K": 600}, "method": {"name": "the phonons' Boltzmann equation with three-phonon, four-phonon and isotope scattering, and wave-like tunnelling between branches, on forces from r²SCAN", "program": "The DFT code, phono3py 4.13 and FourPhonon 1.3, with our own scripts for the force constants", "known_error": "In our test of r²SCAN near 300 K on 44 crystals that are bonded in three dimensions, it lay typically 13% above single crystals' measured values and 50% above polycrystals', and one in ten was off by a factor of 2."}, "notes": ["The crystal is taken as perfectly ordered, and any mixing of its elements on one kind of site, as in a solid solution, would usually lower the conductivity, and greatly if their masses differ widely.", "The conductivity is a mean over directions, for the perfect lattice as it is at 0 K, whether or not that survives to this temperature.", "The force constants were fitted to the forces in 46 randomly displaced supercells, with Born charges found by perturbation theory with r²SCAN.", "The strongest bonds set the cubic forces' share, which says little of a loosely held atom.", "The carriers' medians are weighted by the heat that each mode carries, and that of the free path needn't be the product of the other two. These medians follow whichever modes still carry the heat, so more scattering can raise them.", "Branches are counted from the lowest at each wavevector.", "The phonons' mesh has 147 wavevectors, and a listed mode's share of the heat is that of all its equivalent wavevectors together. The modes nearest Γ also stand for the longer waves that the mesh misses, so their shares, and those of the lowest frequencies, depend on the mesh.", "Tunnelling between branches is in the conductivity, and is left out of the shares of the heat and of the medians.", "An element's sites are numbered in the order in which the structure lists them.", "Wavevectors q are in the reciprocal axes of the conventional cell.", "The remaining notes are on the crystal's structure and ground state.", "The gap in r²SCAN is typically 20 to 30% too narrow, by our tests."], "structure": {"cell": {"a": 6.061, "b": 6.916, "c": 10.669}, "sites": [["Y", "4c", 0.1141, 0.25, 0], ["Y", "4d", 0.348, 0.529, 0.25], ["Si", "4c", 0.6192, 0.25, 0], ["O", "8e", 0.2184, 0.5679, 0.0289], ["O", "8e", 0.4575, 0.2383, 0.6218], ["S", "4d", 0.0353, 0.8278, 0.25]], "relaxed_in": "r²SCAN", "starting_structure": "a guess, made by putting other elements into another crystal's structure, and relaxing or resizing it with learned potentials"}, "values": {"conductivity_W_per_m_K": 2.2, "conductivity_by_axis_W_per_m_K": {"a": 1.8, "b": 2.9, "c": 1.9}, "isotopically_pure_conductivity_W_per_m_K": 2.2, "conductivity_in_100_nm_grains_W_per_m_K": 2.0, "conductivity_by_axis_within_one_100_nm_grain_W_per_m_K": {"a": 1.6, "b": 2.6, "c": 1.8}, "frequency_below_which_heat_is_carried_in_100_nm_grains_cm-1": {"50%": 86, "90%": 326}, "percent_of_heat_by_the_lowest_three_branches_in_100_nm_grains": 50, "lattice_thermal_diffusivity_mm2_per_s": 0.82, "isochoric_heat_capacity_MJ_per_m3_K": 2.69, "heat_carriers": {"median_free_path_nm": 6.4, "median_speed_km_per_s": 3.1, "median_lifetime_ps": 2.2, "percent_of_heat_capacity_that_carries_half_the_heat": 1.2}, "frequency_below_which_heat_is_carried_cm-1": {"50%": 76, "90%": 301}, "percent_of_heat_by_frequency_cm-1": {"0 to 50": 27, "50 to 100": 35, "100 to 150": 14, "150 to 200": 8, "200 to 250": 4, "250 to 300": 3, "300 to 350": 2, "350 to 400": 1, "400 to 450": 1, "450 to 500": 2, "over 500": 4}, "percent_of_heat_by_branch": {"1": 23, "2": 21, "3": 12, "4": 3, "5": 2, "6": 3, "7 to 96": 36}, "modes_that_carry_the_most_heat": [{"branch": 3, "at": "q = (0, 1/7, 0)", "equivalent_wavevectors": 2, "frequency_cm-1": 49, "speed_km_per_s": 6.8, "lifetime_ps": 8.6, "percent_of_heat": 4.1}, {"branch": 2, "at": "q = (0, 1/7, 0)", "equivalent_wavevectors": 2, "frequency_cm-1": 28, "speed_km_per_s": 4.0, "lifetime_ps": 16, "percent_of_heat": 2.6}, {"branch": 1, "at": "q = (1/7, 1/7, 0)", "equivalent_wavevectors": 4, "frequency_cm-1": 37, "speed_km_per_s": 3.4, "lifetime_ps": 8.9, "percent_of_heat": 2.3}, {"branch": 2, "at": "q = (1/7, 0, 0)", "equivalent_wavevectors": 2, "frequency_cm-1": 32, "speed_km_per_s": 3.8, "lifetime_ps": 12, "percent_of_heat": 2.3}, {"branch": 2, "at": "q = (0, 1/7, 1/3)", "equivalent_wavevectors": 4, "frequency_cm-1": 52, "speed_km_per_s": 4.0, "lifetime_ps": 5.0, "percent_of_heat": 2.2}, {"branch": 1, "at": "q = (0, 1/7, 1/3)", "equivalent_wavevectors": 4, "frequency_cm-1": 46, "speed_km_per_s": 3.6, "lifetime_ps": 6.0, "percent_of_heat": 2.2}, {"branch": 1, "at": "q = (1/7, 1/7, 1/3)", "equivalent_wavevectors": 8, "frequency_cm-1": 54, "speed_km_per_s": 3.3, "lifetime_ps": 4.3, "percent_of_heat": 2.2}, {"branch": 1, "at": "q = (0, 1/7, 0)", "equivalent_wavevectors": 2, "frequency_cm-1": 25, "speed_km_per_s": 3.6, "lifetime_ps": 16, "percent_of_heat": 2.2}], "heat_capacity_weighted_anharmonic_linewidth_percent_of_frequency": 3.5, "cubic_forces_at_classical_thermal_displacements_percent_of_harmonic": 20, "four_phonon_percent_of_heat_carrying_phonons_scattering": 7, "tunnelling_percent_of_conductivity": 26}, "ground_state": {"method": "r²SCAN", "program": "dft", "energy_above_hull_meV_per_atom": 0, "magnetic_order": "none"}, "notes_on_the_results": {"notes": ["The conductivity would be 6% higher without four-phonon scattering, and unchanged in the relaxation-time approximation.", "Our own correction for the longest sound waves, which phono3py's mesh samples poorly, gives 10% of the conductivity.", "The grains' walls are taken to scatter every phonon. The conductivity in grains includes 0.57 W/(m K) of tunnelling, which was calculated again with the walls' scattering added to the modes' widths. The values by axis within one grain include tunnelling.", "Tunnelling isn't calculated again for the mean values without four-phonon scattering and with one isotope of each element, but is held at 0.57 W/(m K).", "By the fitted force constants, the lowest optical mode at Γ is 79 cm⁻¹, moving the atoms mostly along b, with 73% of its kinetic energy on Y (71% on Y1) and 17% on O; and the lowest mode of the waves that double the cell, at q = (0, 0, 1/2), is 55 cm⁻¹, moving the atoms mostly along b, with 60% of its kinetic energy on Y (36% on Y1 and 24% on Y2), 19% on O (10% on O1) and 12% on S. A mode can be low because its atoms are heavy, so these shares needn't show which atom is held most loosely.", "A separate calculation of its harmonic spectrum, by frozen waves, found no imaginary mode at its own wavevectors."]}, "run_times": {"this_property": ["Drawing of randomly displaced supercells: 2 s on 4 vCPUs (AMD EPYC).", "r²SCAN single point, 50 runs: from 8 s (96 atoms, 2 k-points) to 46 s (160 atoms, 6 k-points) on 16 vCPUs (AMD EPYC), summing to 15 min.", "r²SCAN DFPT permittivity and Born charges with their ground state (32 atoms, 24 k-points, further k-points of its own for the field's response): 68 s on 16 vCPUs (AMD EPYC).", "phono3py and FourPhonon, phonon Boltzmann transport with three-phonon scattering and randomly sampled four-phonon processes, after a fit of force constants to given forces (32 atoms, 147 three-phonon q-points): 6.2 min on 16 vCPUs (AMD EPYC).", "Together these used 6.1 vCPU-hours."]}}